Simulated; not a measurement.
{"material": "amorphous Si₆₇La₂₅Ta₈ oxide", "family": "silicate, aluminate and oxynitride glasses", "design": {"Al": 0, "Mg": 0, "Sr": 0, "La": 25, "Y": 0, "Sc": 0, "Ta": 8, "Ti": 0, "nitrogen": 0}, "nominal_atomic_percent": {"Si": 22.98, "La": 8.58, "Ta": 2.74, "O": 65.69}, "method": "One small cell of this glass, which a learned potential quenched from the melt. r²SCAN in the DFT code relaxed the atoms without spin, in a cell whose volume the potential had set, and HSE06 was run on the result. A gap lies between a cell's highest filled and lowest empty levels at Γ, so tail and defect states count. The formation energy is from the elements' crystals and O₂ and N₂ molecules, with no correction. The quench is many orders of magnitude faster than any real melt's, and the glass has no hydrogen or pores, so a deposited film may be denser or lighter. This composition may crystallise or unmix when it is really melted.", "check_against_measurements": "None of these values has been checked against measurements.", "atoms_in_the_cell": {"La": 6, "O": 50, "Si": 18, "Ta": 2}, "shows_crystalline_order": false, "formation_energy_ev_per_atom": -3.11, "r2scan_gap_ev": 4.144, "hse06_gap_ev": 5.405, "relaxation": {"converged": true, "steps": 10, "energy_change_ev": -0.186, "largest_force_left_ev_per_angstrom": 0.03}, "structure_from_the_learned_potential": {"cubic_cell_side_angstrom": 10.442, "positions_angstrom": {"La": [[2.375, 0.015, 0.609], [2.132, 0.3, 5.047], [8.354, 6.123, 2.746], [9.569, 1.517, 2.624], [7.029, 6.64, 6.804], [0.01, 7.064, 9.302]], "O": [[1.552, 6.325, 7.276], [5.325, 2.977, 7.811], [9.288, 7.977, 3.623], [1.409, 4.609, 2.776], [8.44, 5.44, 5.375], [5.114, 5.508, 5.938], [4.52, 6.103, 10.316], [1.551, 2.196, 3.766], [5.769, 2.829, 2.581], [6.038, 7.54, 8.962], [4.227, 9.574, 8.723], [5.775, 9.265, 2.087], [2.038, 5.882, 0.502], [8.228, 3.591, 3.176], [5.257, 3.36, 0.026], [8.601, 8.883, 5.988], [6.205, 5.218, 3.56], [6.629, 9.381, 7.463], [0.393, 4.34, 6.167], [6.486, 9.92, 10.062], [8.953, 8.623, 8.541], [1.143, 4.268, 8.746], [10.077, 5.979, 1.12], [0.457, 0.3, 1.407], [3.266, 2.876, 1.842], [8.532, 0.712, 7.53], [7.601, 0.735, 1.71], [2.065, 0.142, 7.336], [1.838, 8.661, 9.198], [3.989, 1.533, 5.67], [6.459, 5.064, 8.913], [4.821, 7.746, 3.891], [8.659, 3.243, 6.984], [6.263, 3.108, 5.115], [2.168, 1.918, 9.812], [7.478, 2.563, 9.216], [4.917, 0.984, 0.999], [2.614, 6.498, 4.84], [10.054, 2.171, 9.019], [3.862, 5.63, 2.365], [0.487, 3.54, 0.647], [10.169, 10.406, 4.454], [3.536, 8.015, 1.444], [9.119, 5.757, 7.769], [0.729, 8.258, 5.537], [7.112, 6.396, 0.755], [3.337, 9.911, 3.114], [3.576, 3.957, 4.269], [3.074, 8.308, 6.731], [2.974, 4.03, 6.869]], "Si": [[9.276, 4.682, 6.535], [2.736, 9.319, 8.013], [4.791, 2.58, 1.355], [1.972, 7.33, 6.036], [6.685, 3.629, 3.643], [2.448, 3.388, 3.196], [8.685, 2.173, 8.192], [8.289, 9.58, 7.453], [6.129, 3.452, 9.107], [4.371, 8.766, 2.704], [1.573, 4.661, 7.232], [0.928, 2.878, 9.632], [9.782, 8.889, 4.82], [6.087, 6.256, 10.014], [0.885, 4.99, 1.292], [5.787, 9.164, 8.846], [3.486, 6.421, 1.038], [6.304, 0.038, 1.146]], "Ta": [[4.551, 3.188, 6.078], [4.375, 5.902, 4.216]]}}, "structure_relaxed_by_dft": {"cubic_cell_side_angstrom": 10.442, "positions_angstrom": {"La": [[2.377, 0.057, 0.596], [2.125, 0.287, 5.046], [8.331, 6.11, 2.699], [9.58, 1.47, 2.667], [7.014, 6.71, 6.674], [0.018, 7.125, 9.28]], "O": [[1.558, 6.302, 7.271], [5.296, 2.964, 7.793], [9.183, 7.916, 3.749], [1.443, 4.613, 2.771], [8.372, 5.405, 5.389], [5.08, 5.507, 5.922], [4.494, 6.139, 10.225], [1.535, 2.2, 3.78], [5.792, 2.891, 2.541], [6.112, 7.511, 8.902], [4.265, 9.507, 8.717], [5.795, 9.271, 2.144], [2.046, 5.932, 0.508], [8.23, 3.63, 3.162], [5.18, 3.37, 0.008], [8.649, 8.871, 6.095], [6.202, 5.254, 3.567], [6.677, 9.43, 7.507], [0.334, 4.346, 6.166], [6.482, 9.841, 10.121], [9.02, 8.754, 8.658], [1.12, 4.264, 8.712], [10.085, 5.978, 1.121], [0.483, 0.327, 1.412], [3.26, 2.803, 1.858], [8.578, 0.767, 7.512], [7.618, 0.718, 1.715], [2.146, 0.132, 7.326], [1.856, 8.649, 9.168], [4.019, 1.549, 5.634], [6.467, 5.026, 8.918], [4.811, 7.703, 3.878], [8.589, 3.325, 7.081], [6.238, 3.122, 5.078], [2.146, 1.919, 9.738], [7.4, 2.503, 9.248], [4.949, 0.983, 1.01], [2.603, 6.469, 4.826], [9.998, 2.218, 9.104], [3.915, 5.596, 2.304], [0.558, 3.567, 0.647], [10.167, 10.357, 4.477], [3.582, 8.007, 1.436], [9.1, 5.861, 7.743], [0.738, 8.232, 5.563], [7.051, 6.409, 0.75], [3.323, 9.879, 3.139], [3.598, 3.942, 4.24], [3.096, 8.276, 6.705], [2.907, 3.958, 6.788]], "Si": [[9.24, 4.722, 6.566], [2.779, 9.291, 7.992], [4.793, 2.572, 1.36], [1.984, 7.301, 6.034], [6.694, 3.671, 3.629], [2.445, 3.365, 3.188], [8.651, 2.206, 8.242], [8.332, 9.629, 7.521], [6.078, 3.432, 9.108], [4.372, 8.764, 2.712], [1.553, 4.641, 7.198], [0.927, 2.899, 9.631], [9.776, 8.851, 4.877], [6.085, 6.246, 9.969], [0.915, 5.015, 1.294], [5.821, 9.131, 8.863], [3.517, 6.426, 1.009], [6.316, 0.031, 1.178]], "Ta": [[4.559, 3.185, 6.056], [4.358, 5.868, 4.188]]}}, "run_times": ["a learned potential's quench at 7 K/ps in LAMMPS, 4 melts to a run, 4 runs (397 to 402 atoms): 3,836 to 3,899 s each on 4 vCPUs (AMD EPYC).", "a learned potential's quench of 6 small cells in LAMMPS (76 atoms): 138 s on 4 vCPUs (AMD EPYC).", "r²SCAN relaxation, 6 runs (76 to 82 atoms): 37 to 124 s each on 16 vCPUs (AMD EPYC, Intel Xeon).", "r²SCAN single point, 6 runs (76 to 82 atoms): 6 to 10 s each on 16 vCPUs (AMD EPYC, Intel Xeon).", "HSE06 single point, 6 runs (76 to 82 atoms): 13 to 24 s each on 16 vCPUs (AMD EPYC, Intel Xeon)."]}